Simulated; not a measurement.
{"material": "C2/m Ni₃Sn₄(100) on Pnna GeAsSe(001)", "family": "metals on semiconductors and insulators", "design": {"substrate": "GeAsSe", "film": "Ni3Sn4", "fit": 1}, "method": "One abrupt interface between two stoichiometric slabs in vacuum, at 0 K, with the film strained to the substrate. Indices are on the axes of each space group's standard setting. Each crystal was relaxed beforehand in r²SCAN+rVV10 in VASP. The learned potential PET-MAD ranked its faces and endings, and with D3 chose the arrangement, and but for magnetic metals and some other magnets set the film's thinning and inner displacements and each slab's far face, which DFT holds as they are. r²SCAN+rVV10 in our DFT code (PAW, 480 eV, dipole correction) relaxed up to 6 Å on each side of the interface, and the same atoms of each slab alone, for up to three pairs of endings. The values are those of the pair with the highest work of separation less the cost of its two cuts, which is the potential's less what the bare slabs gain in DFT. That pair's bare film is then compared, by its shape, with a table, made once beforehand, of the substrates that this library's calculations relaxed for the same cut of its face. Here the most like of them lies clearly above the lowest in a cell that tiles this one, of those with no more paired anions. So the film is also started from that lowest slab, strained to fit, and relaxed and run in the same way as the search's. It ends 0.31 J/m² lower, so the work of separation, the film's bare levels and the dipole are that film's. Band edges are those of the unstrained bulk crystals in HSE06, plus any spin–orbit shift, lined up by the atoms' potentials in each slab's middle, and followed to the interface along any field there. The spin–orbit shifts of GeAsSe are from r²SCAN in VASP.", "check_against_measurements": {"summary": "The barriers were compared with published measurements on 249 pairs, whatever face was measured and with a pair's two barriers related by its measured gap, and were 0.45 eV off for electrons and 0.53 for holes (root mean square), with the largest misses on wide gaps. Their differences between two substrates under one metal beat predicting none, though for electrons only narrowly without the gaps of over 5 eV, but those between two metals on one substrate didn't: they were 0.44 eV off against 0.38, though 70% of those measured at 0.2 eV or more had the right sign. The works were compared with those of 62 pairs, mostly from liquid drops on ceramics or glass and then raised by 28% (the median by which the solid metals' calculated surface energies exceed their liquids' measured surface tensions), and were 0.76 J/m² too high on average, most of all on nitrides, SiC and diamond, and their differences were worse than predicting none (1.04 against 0.54 J/m²). The dipole is unchecked. Where two metals' barriers were calculated to differ by 0.65 eV or more, the measured difference was typically a third of that, so a ranking of metals is the calculation's, and may not hold in real contacts. The 25 electron barriers that were calculated at 0.6 eV or less, with 1.5 eV or more for holes, were 0.5 eV too low on average. About a fifth of the library was added after this comparison: most of its magnets, ordered alloys and semimetals, every crystal of over 24 atoms, and those with Pr, Nd or a noble gas. Eleven electron barriers with those metals, seven of them Cr's, were then 0.77 eV off, or 0.43 without Cr on BN, which was 2.2 eV too low. Three more were stopped unfinished.", "properties": {"electron barrier": {"bar": "missed, with an error in a change of substrate of 0.63 eV, against a bar of 0.40 and 1.31 for predicting no change", "least_change_taken_as_resolved": "0.65 eV"}, "hole barrier": {"bar": "missed, with an error in a change of substrate of 0.80 eV, against a bar of 0.40 and 1.71 for predicting no change", "least_change_taken_as_resolved": "0.8 eV"}}, "failed": {"a barrier's change between two metals on one substrate": "an error of 0.44 eV, against a bar of 0.40 and 0.38 for predicting no change", "work of separation": "an error in a change of 1.04 J/m², against a bar of 0.45 and 0.54 for predicting no change"}}, "known_limit": "Against measurements of liquid metals on crystals with a gap, this method's works of separation did worse than predicting no change. They are those of ideal, clean faces, and can be many times the measured ones, above all on diamond, SiC and nitrides.", "warnings": ["Nothing tests how far the two crystals would react in time, or whether this interface could be grown. Other faces, endings or oxygen contents can give very different values."], "caution": "Some of these results are doubtful; see the notes after them.", "substrate": {"formula": "GeAsSe", "space_group": "Pnna", "lattice_lengths_A": [5.091, 10.189, 11.843], "face": "(001)", "cells_in_the_ending": 1, "outer_planes_before_relaxing": "As₂Se₂, Ge₃ at 1.6 Å, Ge at 1.8 Å", "on_the_relaxed_bare_face": "each element's outermost atom lies at a depth of 0.0 Å for Se, 0.3 Å for As and 1.5 Å for Ge", "hse06_gap_eV": 2.21, "r2scan_rvv10_gap_without_spin_orbit_coupling_eV": 1.83, "spin_orbit_coupling_included": true, "bare_ionisation_energy_eV": 6.01, "bare_electron_affinity_eV": 3.8}, "film": {"formula": "Ni3Sn4", "space_group": "C2/m", "lattice_lengths_A": [12.135, 4.041, 5.201], "face": "(100)", "cells_in_the_ending": 1, "outer_planes_before_relaxing": "Ni, Sn at 0.8 Å, Sn at 2.0 Å, Ni at 2.5 Å", "on_the_relaxed_bare_face": "each element's outermost atom lies at a depth of 0.0 Å for Ni and 0.3 Å for Sn", "note": "The lattice lengths are the unstrained crystal's, and the bare levels the strained film's.", "bare_work_function_eV": 4.38}, "fit": "5 cells of Ni₃Sn₄(100) on 2 of GeAsSe(001), with [001] along [100], in 103.7 Å² and 166 atoms; the film is strained by +0.9% and −2.1% in the plane and +0.7% along its normal", "values": {"electron_barrier_eV": 0.85, "hole_barrier_eV": 1.36, "work_of_separation_J_per_m2": null, "shortest_distance_across_A": 2.25, "interface_dipole_eV": -0.28}, "standard_errors": {}, "definitions": {"electron_barrier_eV": "The substrate's conduction edge less the Fermi level.", "hole_barrier_eV": "The Fermi level less the substrate's valence edge.", "work_of_separation_J_per_m2": "The energy to part the interface into two relaxed slabs, with the film still strained.", "shortest_distance_across_A": "The shortest distance between an atom of the substrate and one of the film.", "interface_dipole_eV": "How far joining raises the film's levels against the substrate's, from where a common vacuum level puts them."}, "search": ["GeAsSe ends, before relaxing and in one cell of its face, in As₂Se₂, Ge₃ at 1.6 Å, Ge at 1.8 Å", "Ni₃Sn₄ ends, before relaxing and in one cell of its face, in Ni, Sn at 0.8 Å, Sn at 2.0 Å, Ni at 2.5 Å"], "other_endings": ["with Ni₃Sn₄ ending in Sn, Ni at 0.5 Å, Ni at 1.3 Å, Sn at 1.8 Å, the search's own cells rank 0.59 J/m² behind in the same DFT, and that pair was taken no further", "with Ni₃Sn₄ ending in Sn, Ni at 0.8 Å, Sn at 1.7 Å, Sn at 2.9 Å, the search's own cells rank 0.64 J/m² behind in the same DFT, and that pair was taken no further"], "bonding": "shortest distance across 2.25 Å (Ni–Se, the film's atom first); contacts within 1.17 times their covalent radii and 0.7 Å of both atoms' shortest: Ni–Se 4.8 per nm² at 2.25–2.45 Å, Ni–As 3.9 per nm² at 2.30–2.46 Å, Sn–Se 1.0 per nm² at 2.76 Å", "structure": {"cell_A": [[5.091, 0.0, 0.0], [0.0, 20.378, 0.0], [0.0, 0.0, 48.0]], "symbols": "Se Se As As Ge Ge Ge Ge As As Se Se Se Se As As Ge Ge Ge Ge As As Se Se Se Se As As Ge Ge Ge Ge As As Se Se Se Se As As Ge Ge Ge Ge As As Se Se Se Se As As Ge Ge Ge Ge As As Se Se Se Se As As Ge Ge Ge Ge As As Se Se Se Se As As Ge Ge Ge Ge As As Se Se Se Se As As Ge Ge Ge Ge As As Se Se Sn Sn Ni Ni Sn Sn Ni Sn Sn Ni Ni Sn Sn Ni Sn Sn Ni Ni Sn Sn Ni Sn Sn Ni Ni Sn Sn Ni Sn Sn Ni Ni Sn Sn Ni Sn Sn Ni Ni Sn Sn Ni Sn Sn Ni Ni Sn Sn Ni Sn Sn Ni Ni Sn Sn Ni Sn Sn Ni Ni Sn Sn Ni Sn Sn Ni Ni Sn Sn Ni", "substrate_atoms": 96, "positions_from_the_learned_potential_A": [[4.74, 1.58, 7.18], [2.9, 8.61, 7.18], [0.4, 5.96, 7.46], [2.15, 4.23, 7.46], [3.82, 20.38, 8.66], [1.52, 7.64, 8.86], [1.03, 2.56, 8.86], [3.82, 5.1, 9.06], [0.41, 9.31, 10.26], [2.15, 0.88, 10.26], [4.72, 3.49, 10.54], [2.92, 6.7, 10.54], [0.36, 6.69, 13.16], [2.18, 3.5, 13.16], [4.69, 0.87, 13.39], [2.95, 9.32, 13.39], [1.27, 5.09, 14.65], [3.6, 2.55, 14.82], [4.04, 7.64, 14.82], [1.27, 0.0, 15.0], [4.69, 4.22, 16.25], [2.95, 5.97, 16.25], [0.36, 8.6, 16.48], [2.18, 1.59, 16.48], [4.73, 1.59, 19.08], [2.91, 8.6, 19.08], [0.4, 5.97, 19.32], [2.15, 4.22, 19.32], [3.82, 0.0, 20.57], [1.5, 7.64, 20.74], [1.05, 2.55, 20.74], [3.82, 5.09, 20.92], [0.4, 9.32, 22.17], [2.15, 0.87, 22.17], [4.73, 3.5, 22.4], [2.91, 6.69, 22.4], [0.28, 6.43, 24.95], [2.05, 3.34, 25.17], [4.77, 0.9, 25.13], [2.94, 9.35, 25.34], [1.29, 5.07, 26.61], [3.65, 2.41, 26.66], [4.0, 7.51, 26.56], [1.37, 0.1, 26.76], [4.62, 4.12, 28.06], [2.99, 5.99, 28.25], [0.54, 8.13, 28.27], [2.6, 1.28, 28.59], [4.74, 11.77, 7.18], [2.9, 18.8, 7.18], [0.4, 16.15, 7.46], [2.15, 14.42, 7.46], [3.82, 10.19, 8.66], [1.52, 17.83, 8.86], [1.03, 12.75, 8.86], [3.82, 15.28, 9.06], [0.41, 19.5, 10.26], [2.15, 11.07, 10.26], [4.72, 13.68, 10.54], [2.92, 16.89, 10.54], [0.36, 16.88, 13.16], [2.18, 13.69, 13.16], [4.69, 11.06, 13.39], [2.95, 19.51, 13.39], [1.27, 15.28, 14.65], [3.6, 12.74, 14.82], [4.04, 17.83, 14.82], [1.27, 10.19, 15.0], [4.69, 14.41, 16.25], [2.95, 16.16, 16.25], [0.36, 18.79, 16.48], [2.18, 11.78, 16.48], [4.73, 11.78, 19.08], [2.91, 18.79, 19.08], [0.4, 16.16, 19.32], [2.15, 14.41, 19.32], [3.82, 10.19, 20.57], [1.5, 17.83, 20.74], [1.05, 12.74, 20.74], [3.82, 15.28, 20.92], [0.4, 19.51, 22.17], [2.15, 11.06, 22.17], [4.73, 13.69, 22.4], [2.91, 16.88, 22.4], [0.43, 16.94, 24.95], [2.11, 13.63, 25.09], [4.74, 11.06, 25.42], [2.96, 19.54, 25.13], [1.28, 15.36, 26.46], [3.56, 12.75, 26.77], [4.05, 17.9, 26.56], [1.3, 10.13, 27.03], [4.68, 14.56, 28.03], [2.84, 16.38, 28.07], [0.35, 18.9, 28.26], [2.16, 11.87, 28.57], [4.34, 1.33, 40.82], [2.16, 3.37, 39.87], [4.75, 3.37, 39.1], [3.27, 1.34, 38.35], [0.74, 1.34, 37.9], [3.54, 3.38, 36.74], [2.2, 1.34, 35.85], [0.85, 19.66, 34.95], [3.7, 1.31, 33.83], [1.2, 1.32, 33.3], [4.79, 19.69, 32.51], [2.29, 3.41, 31.91], [0.11, 1.35, 30.94], [4.01, 3.35, 30.1], [4.34, 17.64, 40.82], [2.16, 19.68, 39.87], [4.75, 19.68, 39.1], [3.27, 17.64, 38.35], [0.74, 17.64, 37.9], [3.54, 19.68, 36.74], [2.2, 17.64, 35.85], [0.84, 15.64, 34.96], [3.65, 17.65, 33.82], [1.15, 17.65, 33.17], [4.73, 15.6, 32.54], [2.27, 19.67, 31.8], [4.83, 17.66, 30.92], [3.88, 19.89, 29.82], [4.34, 13.56, 40.82], [2.16, 15.6, 39.87], [4.75, 15.6, 39.1], [3.27, 13.56, 38.35], [0.74, 13.56, 37.9], [3.54, 15.6, 36.74], [2.2, 13.57, 35.85], [0.83, 11.53, 35.03], [3.66, 13.63, 33.88], [1.13, 13.58, 33.32], [4.73, 11.53, 32.67], [2.18, 15.56, 31.84], [4.92, 13.49, 30.99], [3.86, 15.56, 29.96], [4.34, 9.48, 40.82], [2.16, 11.53, 39.87], [4.75, 11.53, 39.1], [3.27, 9.49, 38.35], [0.74, 9.49, 37.9], [3.54, 11.53, 36.74], [2.2, 9.49, 35.85], [0.86, 7.44, 35.0], [3.69, 9.44, 33.89], [1.16, 9.47, 33.33], [4.81, 7.46, 32.58], [2.19, 11.52, 32.08], [4.99, 9.53, 31.01], [3.72, 11.47, 30.16], [4.34, 5.41, 40.82], [2.16, 7.45, 39.87], [4.75, 7.45, 39.1], [3.27, 5.41, 38.35], [0.74, 5.41, 37.9], [3.54, 7.45, 36.74], [2.2, 5.42, 35.85], [0.85, 3.37, 34.99], [3.71, 5.43, 33.85], [1.2, 5.43, 33.32], [4.81, 3.38, 32.62], [2.28, 7.48, 31.85], [0.07, 5.43, 30.96], [4.0, 7.43, 29.95]], "relaxed_positions_A": [[4.74, 1.58, 7.18], [2.9, 8.61, 7.18], [0.4, 5.96, 7.46], [2.15, 4.23, 7.46], [3.82, 20.38, 8.66], [1.52, 7.64, 8.86], [1.03, 2.56, 8.86], [3.82, 5.1, 9.06], [0.41, 9.31, 10.26], [2.15, 0.88, 10.26], [4.72, 3.49, 10.54], [2.92, 6.7, 10.54], [0.36, 6.69, 13.16], [2.18, 3.5, 13.16], [4.69, 0.87, 13.39], [2.95, 9.32, 13.39], [1.27, 5.09, 14.65], [3.6, 2.55, 14.82], [4.04, 7.64, 14.82], [1.27, 0.0, 15.0], [4.69, 4.22, 16.25], [2.95, 5.97, 16.25], [0.36, 8.6, 16.48], [2.18, 1.59, 16.48], [4.73, 1.59, 19.08], [2.91, 8.6, 19.08], [0.4, 5.97, 19.32], [2.15, 4.22, 19.32], [3.82, 0.0, 20.57], [1.5, 7.64, 20.74], [1.05, 2.55, 20.74], [3.82, 5.09, 20.92], [0.4, 9.32, 22.17], [2.15, 0.87, 22.17], [4.73, 3.5, 22.4], [2.91, 6.69, 22.4], [0.19, 6.53, 24.96], [2.08, 3.68, 24.89], [4.52, 0.94, 24.92], [2.86, 9.39, 25.46], [1.07, 5.0, 26.58], [3.1, 2.23, 26.47], [3.88, 7.47, 26.61], [1.32, 0.4, 26.42], [4.33, 3.84, 27.98], [2.9, 5.86, 28.26], [0.46, 8.05, 28.28], [2.66, 1.33, 29.42], [4.74, 11.77, 7.18], [2.9, 18.8, 7.18], [0.4, 16.15, 7.46], [2.15, 14.42, 7.46], [3.82, 10.19, 8.66], [1.52, 17.83, 8.86], [1.03, 12.75, 8.86], [3.82, 15.28, 9.06], [0.41, 19.5, 10.26], [2.15, 11.07, 10.26], [4.72, 13.68, 10.54], [2.92, 16.89, 10.54], [0.36, 16.88, 13.16], [2.18, 13.69, 13.16], [4.69, 11.06, 13.39], [2.95, 19.51, 13.39], [1.27, 15.28, 14.65], [3.6, 12.74, 14.82], [4.04, 17.83, 14.82], [1.27, 10.19, 15.0], [4.69, 14.41, 16.25], [2.95, 16.16, 16.25], [0.36, 18.79, 16.48], [2.18, 11.78, 16.48], [4.73, 11.78, 19.08], [2.91, 18.79, 19.08], [0.4, 16.16, 19.32], [2.15, 14.41, 19.32], [3.82, 10.19, 20.57], [1.5, 17.83, 20.74], [1.05, 12.74, 20.74], [3.82, 15.28, 20.92], [0.4, 19.51, 22.17], [2.15, 11.06, 22.17], [4.73, 13.69, 22.4], [2.91, 16.88, 22.4], [0.42, 17.06, 25.0], [2.12, 13.69, 25.14], [4.67, 11.04, 25.51], [2.9, 19.46, 25.0], [1.33, 15.48, 26.49], [3.56, 12.81, 26.83], [4.09, 18.09, 26.64], [1.22, 10.15, 27.17], [4.71, 14.67, 28.06], [2.96, 16.42, 28.13], [0.43, 19.28, 28.21], [2.21, 11.9, 28.68], [4.42, 1.28, 40.88], [2.23, 3.33, 39.93], [4.83, 3.33, 39.16], [3.35, 1.29, 38.41], [0.82, 1.29, 37.96], [3.62, 3.33, 36.8], [2.28, 1.29, 35.91], [0.93, 19.62, 35.04], [3.83, 1.28, 33.9], [1.33, 1.29, 33.4], [4.98, 19.65, 32.58], [2.43, 3.42, 32.07], [0.39, 1.31, 30.99], [3.97, 3.12, 30.13], [4.42, 17.59, 40.88], [2.23, 19.63, 39.93], [4.83, 19.63, 39.16], [3.35, 17.59, 38.41], [0.82, 17.59, 37.96], [3.62, 19.63, 36.8], [2.28, 17.59, 35.91], [0.92, 15.57, 35.02], [3.79, 17.57, 33.9], [1.27, 17.57, 33.3], [4.84, 15.56, 32.58], [2.44, 19.57, 32.0], [5.08, 17.66, 30.92], [4.0, 19.89, 30.03], [4.42, 13.51, 40.88], [2.23, 15.55, 39.93], [4.83, 15.55, 39.16], [3.35, 13.51, 38.41], [0.82, 13.52, 37.96], [3.62, 15.55, 36.8], [2.28, 13.52, 35.91], [0.89, 11.48, 35.06], [3.74, 13.56, 33.92], [1.21, 13.52, 33.36], [4.8, 11.46, 32.68], [2.28, 15.52, 31.89], [5.0, 13.48, 31.02], [3.99, 15.6, 30.06], [4.42, 9.44, 40.88], [2.23, 11.48, 39.93], [4.83, 11.48, 39.16], [3.35, 9.44, 38.41], [0.82, 9.44, 37.96], [3.62, 11.48, 36.8], [2.28, 9.44, 35.91], [0.92, 7.4, 35.05], [3.75, 9.38, 33.92], [1.22, 9.41, 33.36], [4.87, 7.38, 32.56], [2.26, 11.46, 32.12], [5.0, 9.43, 31.01], [3.8, 11.45, 30.21], [4.42, 5.36, 40.88], [2.23, 7.4, 39.93], [4.83, 7.4, 39.16], [3.35, 5.36, 38.41], [0.82, 5.36, 37.96], [3.62, 7.4, 36.8], [2.28, 5.37, 35.91], [0.92, 3.34, 35.05], [3.8, 5.41, 33.9], [1.27, 5.42, 33.36], [4.96, 3.32, 32.61], [2.34, 7.43, 31.87], [0.12, 5.27, 30.9], [4.01, 7.26, 29.95]], "largest_force_eV_per_A": 0.023}, "notes_on_the_results": {"warnings": ["The joined cell has rearranged, moving an atom of Se in GeAsSe by 1.2 Å, and another search could end elsewhere.", "The crystals have begun to react or mix, and the values include that. These atoms have lost at least half of their shortest bonds to their own crystal, and are bonded to the other: 1 Se of GeAsSe (from Ge to Ni).", "Alone, the slab of Ni₃Sn₄ has rearranged, moving an atom of Ni by 2.5 Å. Its bare levels are that slab's, and the work is measured against it.", "The joined cell is the search's own, and wasn't started again from the lower bare film, so it may not be the lowest. A lower one would have a higher work, and could have another line-up and dipole.", "The comparison with measurements had each search's own bare slabs and joined cell, so it doesn't test a work that is found this way.", "The comparison with measurements had no search of the whole zone, and took every spin–orbit shift from r²SCAN, so it doesn't test how the edges of GeAsSe are found here."], "why_null": "Values of work_of_separation_J_per_m2 that aren't known to be sound are left out."}, "run_times": ["structure search with the learned potential PET-MAD and D3 (166 atoms): 411 s on 16 vCPUs (AMD EPYC).", "r²SCAN+rVV10 potentials and edges of a bulk crystal in our DFT code (24 atoms): 32 s on 16 vCPUs (Intel Xeon).", "HSE06 band edges of a bulk crystal in our DFT code (24 atoms): 33 s on 60 vCPUs (Intel Xeon).", "r²SCAN+rVV10 relaxation of a slab in our DFT code, 7 runs (70 to 166 atoms): 116 to 2,936 s each on 16 vCPUs (AMD EPYC, Intel Xeon).", "r²SCAN+rVV10 single point of a slab in our DFT code, 3 runs (166 atoms): 278 to 569 s each on 60 vCPUs (AMD EPYC, Intel Xeon).", "r²SCAN+rVV10 single point of a slab in our DFT code, 4 runs (70 to 96 atoms): 57 to 165 s each on 16 vCPUs (AMD EPYC, Intel Xeon).", "r²SCAN+rVV10 relaxation of the film that starts from the table's slab in our DFT code (70 atoms): 169 s on 16 vCPUs (Intel Xeon).", "r²SCAN+rVV10 single point of the film that starts from the table's slab in our DFT code (70 atoms): 126 s on 16 vCPUs (Intel Xeon).", "HSE06 band edges of GeAsSe, at listed points and over the zone, in our DFT code (24 atoms): 42 s on 16 vCPUs (Intel Xeon)."]}